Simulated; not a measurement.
{"formula": "SrPdIn2Sn", "space_group": "I4mm", "property": "orbital make-up of the electronic states", "method": {"name": "r²SCAN, with Löwdin's projections of the states", "program": "our DFT code", "known_error": "In our tests on 61 crystals, our DFT code and VASP agreed within 0.05 eV on a centre and 1 point on a share nine times in ten, but another choice of orbitals often changes a share by 10 to 60% of itself, and typically moves a centre by 0.1 eV, or by 0.3 for an early metal's d and 0.7 for a metal's p."}, "notes": ["Our DFT code projects the states on free atoms' orbitals, made orthogonal by Löwdin's method, and our own script averages over energy, so counts and shares are approximate.", "A shell's centre is the mean energy of the middle 80% of its filled states, over all its element's atoms, and its marks are the means around their 10% and 90% points. Its count includes its share of the bonds, so a formally empty shell has one too.", "Energies are from the Fermi level, and states are counted down to −12 eV, or −17 for In 5s, In 5p, Sn 5s and Sn 5p. A shell may have gaps between its marks, so its centre is a mean and needn't be a level. Weight in a distant band can pull a mark far out, and the centre too.", "Densities of states are of both spins, and are converged to about 5%, except beside narrow peaks and in dips. Those at the Fermi level are averaged over about 0.1 eV, so beside a steep edge they take in its tail.", "The rest of the states lies in shells that aren't named, such as most elements' outer s, or in no orbital, as between the atoms. Most metals' empty p shells aren't projected on, so their neighbours' counts and shares take in part of that weight.", "The empty d shell of Sr is projected on for the shares, and not for the counts.", "The d shell of Sr is wide enough to take in part of the neighbours' states, so its weight at the Fermi level can be too high.", "These states are calculated without spin–orbit coupling, which would split In 5p and Sn 5p."], "structure": {"cell": {"a": 4.593, "c": 12.19}, "sites": [["Sr", "2a", 0, 0, 0], ["Pd", "2a", 0, 0, 0.3816], ["In", "4b", 0, 0.5, 0.2632], ["Sn", "2a", 0, 0, 0.5989]], "relaxed_in": "r²SCAN", "starting_structure": "a guess, made by putting other elements into another crystal's structure, and relaxing or resizing it with learned potentials"}, "values": {"filled_shells": {"Pd 4d": {"electrons_per_atom": 9.4, "centre_eV": -3.1, "lower_mark_eV": -4.1, "upper_mark_eV": -1.9}, "In 5s": {"electrons_per_atom": 1.2, "centre_eV": -5.5, "lower_mark_eV": -8.9, "upper_mark_eV": -1.4}, "In 5p": {"electrons_per_atom": 2.1, "centre_eV": -3.08, "lower_mark_eV": -7.6, "upper_mark_eV": -0.6}, "Sn 5s": {"electrons_per_atom": 1.5, "centre_eV": -7.27, "lower_mark_eV": -9.2, "upper_mark_eV": -3.2}, "Sn 5p": {"electrons_per_atom": 3.1, "centre_eV": -2.39, "lower_mark_eV": -5.8, "upper_mark_eV": -0.5}}, "states_at_the_fermi_level_per_eV_per_atom": 0.35, "mean_states_per_eV_per_atom_in_ranges_from_the_fermi_level": {"−1.5 to 0 eV": 0.48, "−0.3 to 0 eV": 0.35, "0 to 0.3 eV": 0.35, "0 to 1.5 eV": 0.29}, "shares_at_the_fermi_level_percent": {"In 5p": 30, "Sn 5p": 25, "Sr 4d": 16, "Pd 4d": 11, "In 5s": 11, "Sn 5s": 1, "the rest": 6}, "states_at_the_fermi_level_per_eV_per_atom_of_its_element": {"Sr 4d": 0.27, "Pd 4d": 0.2, "In 5s": 0.094, "In 5p": 0.27, "Sn 5s": 0.021, "Sn 5p": 0.43}}, "ground_state": {"method": "r²SCAN", "program": "our DFT code", "energy_above_hull_meV_per_atom": 0, "magnetic_order": "none"}, "notes_on_the_results": {"notes": ["Within 1.5 eV of the Fermi level the density of states, per eV and atom and averaged over about 0.1 eV, is highest (0.60) at −1.00 eV. Within 1.5 eV of the Fermi level it is lowest (0.22) at the upper end of that range."]}, "run_times": {"this_property": ["Our DFT code, r²SCAN single point with density of states, 2 runs (5 atoms, 8×8×8 k-mesh, 15×15×15 k-mesh for the density of states): 55 to 68 s each on 4 vCPUs (AMD EPYC).", "Of these, the runs added for the analysis of the shells (methods run: r²SCAN) used 4.5 vCPU-minutes.", "Of these, the runs added for the analysis of the Fermi level (methods run: r²SCAN) used 3.7 vCPU-minutes.", "A calculation may also rest on runs that weren't added for it."]}}